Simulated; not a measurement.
{"formula": "Ca4V2O9", "space_group": "P-3c1", "property": "phonon spectrum", "method": {"name": "harmonic phonons by finite displacements in r²SCAN", "program": "Our DFT code for the forces and phonopy 4.13 for the interpolation, with our own scripts for the force constants and sums", "known_error": "In our tests of r²SCAN, 11 of 136 crystals with a measured structure had an imaginary mode, and in 7 crystals whose lowest mode was at 20i to 73i cm⁻¹, VASP's lay within 9 cm⁻¹ of it."}, "notes": ["The force constants are from frozen waves at 4 distinct wavevectors, on a superlattice that is at least 10 Å across.", "The LO–TO splitting is from Born charges and ε∞ found by perturbation theory in our DFT code with r²SCAN.", "The optical frequencies at Γ are without the shift of the longitudinal modes.", "The zone's boundary is listed only where a wave doubles the cell.", "A negative frequency is an imaginary one.", "The remaining notes are on the crystal's structure and ground state.", "In our tests on thirteen oxides of pentavalent V, the gap in r²SCAN was from 13% narrower than the measured one to 30% wider, and more often wider."], "caution": "Some of these results are doubtful; see the notes after them.", "values": {"has_imaginary_modes": true, "most_imaginary_frequency_cm-1": -33, "most_imaginary_at": "M", "highest_frequency_cm-1": 775, "optical_frequencies_at_gamma_cm-1": [20, 20, 75, 75, 88, 88, 110, 115, 134, 134, 141, 163, 175, 175, 180, 181, 186, 186, 213, 213, 220, 236, 236, 238, 247, 247, 247, 249, 266, 266, 268, 268, 280, 287, 289, 289, 290, 290, 320, 327, 327, 338, 338, 339, 342, 343, 343, 343, 352, 352, 365, 387, 387, 400, 400, 414, 435, 435, 435, 435, 456, 456, 458, 458, 465, 472, 483, 555, 558, 558, 562, 562, 570, 570, 573, 573, 581, 581, 589, 589, 634, 636, 644, 692, 754, 761, 763], "highest_longitudinal_frequency_at_gamma_cm-1": 775, "frequencies_at_zone_boundary_cm-1": {"M": [-33, -31, 27, 50, 59, 68, 86, 102, 105, 119, 126, 127, 145, 146, 148, 150, 155, 173, 179, 181, 188, 197, 200, 208, 211, 225, 231, 232, 241, 242, 244, 256, 256, 257, 260, 279, 288, 294, 294, 299, 302, 306, 310, 318, 336, 346, 350, 352, 355, 360, 362, 362, 365, 380, 392, 392, 400, 413, 419, 423, 442, 442, 448, 448, 461, 462, 464, 464, 468, 472, 500, 502, 563, 567, 572, 579, 584, 587, 595, 608, 611, 615, 646, 673, 694, 695, 711, 754, 754, 756], "A": [11, 11, 11, 11, 81, 81, 81, 81, 81, 81, 132, 132, 151, 151, 151, 151, 167, 167, 204, 204, 204, 204, 224, 224, 242, 242, 242, 242, 252, 252, 267, 267, 267, 267, 273, 273, 289, 289, 289, 289, 305, 305, 331, 331, 331, 331, 342, 342, 349, 349, 349, 349, 355, 355, 393, 393, 393, 393, 435, 435, 435, 435, 457, 457, 457, 457, 468, 468, 483, 483, 560, 560, 560, 560, 571, 571, 571, 571, 586, 586, 586, 586, 635, 635, 644, 644, 752, 752, 762, 762], "L": [20, 20, 41, 41, 53, 53, 92, 92, 122, 122, 128, 128, 134, 134, 148, 148, 162, 162, 182, 182, 196, 196, 204, 204, 218, 218, 231, 231, 243, 243, 250, 250, 252, 252, 272, 272, 288, 288, 296, 296, 309, 309, 312, 312, 340, 340, 352, 352, 360, 360, 362, 362, 370, 370, 396, 396, 408, 408, 417, 417, 441, 441, 448, 448, 463, 463, 464, 464, 471, 471, 499, 499, 565, 565, 578, 578, 583, 583, 603, 603, 614, 614, 651, 651, 695, 695, 738, 738, 755, 755]}, "dispersion_cm-1": {"(ζ, 0, 0)": {"ζ = 0": [0, 0, 0, 20, 25, 75, 75, 88, 88, 110, 115, 134, 141, 143, 163, 175, 175, 180, 181, 186, 191, 213, 214, 220, 236, 236, 238, 247, 247, 247, 249, 266, 268, 268, 280, 285, 287, 289, 289, 290, 297, 320, 327, 327, 338, 339, 340, 342, 343, 343, 343, 351, 365, 370, 387, 387, 399, 414, 420, 435, 435, 435, 442, 456, 458, 458, 465, 472, 483, 485, 555, 558, 558, 562, 562, 570, 570, 573, 574, 581, 581, 589, 634, 636, 644, 692, 754, 761, 763, 775], "ζ = 1/4*": [-42, -21, 26, 51, 77, 79, 98, 101, 106, 116, 122, 133, 138, 139, 141, 163, 172, 179, 180, 183, 201, 202, 211, 213, 217, 223, 230, 237, 237, 244, 249, 249, 255, 259, 265, 268, 278, 286, 288, 304, 305, 310, 323, 330, 339, 342, 345, 349, 353, 354, 359, 363, 364, 372, 389, 400, 404, 408, 417, 425, 438, 439, 448, 451, 453, 456, 466, 478, 489, 489, 507, 520, 560, 564, 565, 573, 578, 584, 588, 596, 600, 618, 621, 649, 678, 693, 739, 755, 759, 767], "ζ = 1/3*": [-47, -10, 36, 56, 58, 86, 95, 100, 108, 116, 117, 131, 134, 141, 158, 159, 167, 177, 183, 183, 197, 199, 206, 208, 213, 218, 229, 233, 237, 239, 246, 249, 255, 255, 266, 269, 282, 288, 290, 303, 307, 310, 318, 329, 334, 344, 348, 349, 353, 357, 361, 364, 365, 376, 390, 399, 400, 411, 417, 423, 440, 441, 449, 449, 453, 457, 464, 473, 482, 483, 501, 509, 561, 566, 567, 577, 580, 587, 595, 601, 608, 613, 632, 660, 686, 694, 728, 754, 757, 761], "ζ = 1/2": [-33, -31, 27, 50, 59, 68, 86, 102, 105, 119, 126, 127, 145, 146, 148, 150, 155, 173, 179, 181, 188, 197, 200, 208, 211, 225, 231, 232, 241, 242, 244, 256, 256, 257, 260, 279, 288, 294, 294, 299, 302, 306, 310, 318, 336, 346, 350, 352, 355, 360, 362, 362, 365, 380, 392, 392, 400, 413, 419, 423, 442, 442, 448, 448, 461, 462, 464, 464, 468, 472, 500, 502, 563, 567, 572, 579, 584, 587, 595, 608, 611, 615, 646, 673, 694, 695, 711, 754, 754, 756]}, "(ζ, ζ, 0)": {"ζ = 0": [0, 0, 0, 20, 25, 75, 75, 88, 88, 110, 115, 134, 141, 143, 163, 175, 175, 180, 181, 186, 191, 213, 214, 220, 236, 236, 238, 247, 247, 247, 249, 266, 268, 268, 280, 285, 287, 289, 289, 290, 297, 320, 327, 327, 338, 339, 340, 342, 343, 343, 343, 351, 365, 370, 387, 387, 399, 414, 420, 435, 435, 435, 442, 456, 458, 458, 465, 472, 483, 485, 555, 558, 558, 562, 562, 570, 570, 573, 574, 581, 581, 589, 634, 636, 644, 692, 754, 761, 763, 775], "ζ = 5/24*": [-52, -32, 41, 49, 59, 88, 92, 108, 111, 112, 117, 129, 136, 140, 149, 154, 163, 177, 187, 188, 189, 201, 204, 212, 213, 217, 226, 226, 234, 239, 245, 247, 250, 256, 274, 278, 278, 284, 292, 299, 312, 314, 324, 326, 337, 343, 350, 350, 354, 361, 361, 364, 365, 378, 396, 398, 404, 411, 416, 424, 439, 439, 448, 450, 450, 456, 460, 471, 484, 486, 489, 501, 562, 562, 570, 574, 577, 587, 605, 608, 608, 612, 651, 662, 686, 694, 723, 753, 754, 757], "ζ = 1/3*": [-43, -5, -5, 37, 37, 51, 73, 77, 123, 123, 135, 135, 145, 145, 157, 159, 159, 169, 175, 185, 186, 186, 191, 191, 203, 203, 221, 221, 240, 253, 253, 254, 257, 257, 283, 283, 289, 290, 290, 299, 311, 319, 319, 333, 337, 337, 353, 354, 358, 358, 362, 364, 378, 378, 390, 408, 408, 409, 409, 425, 440, 440, 451, 451, 452, 458, 462, 462, 467, 467, 472, 483, 563, 563, 571, 571, 587, 591, 599, 599, 632, 632, 684, 684, 693, 697, 710, 710, 753, 756], "ζ = 1/2": [-33, -31, 27, 50, 59, 68, 86, 102, 105, 119, 126, 127, 145, 146, 148, 150, 155, 173, 179, 181, 188, 197, 200, 208, 211, 225, 231, 232, 241, 242, 244, 256, 256, 257, 260, 279, 288, 294, 294, 299, 302, 306, 310, 318, 336, 346, 350, 352, 355, 360, 362, 362, 365, 380, 392, 392, 400, 413, 419, 423, 442, 442, 448, 448, 461, 462, 464, 464, 468, 472, 500, 502, 563, 567, 572, 579, 584, 587, 595, 608, 611, 615, 646, 673, 694, 695, 711, 754, 754, 756]}, "(0, 0, ζ)": {"ζ = 0": [0, 0, 0, 20, 20, 75, 75, 88, 88, 110, 134, 134, 141, 150, 163, 175, 175, 180, 181, 186, 186, 213, 213, 236, 236, 238, 247, 247, 247, 249, 266, 266, 268, 268, 280, 284, 287, 289, 289, 290, 290, 320, 327, 327, 338, 338, 339, 343, 343, 343, 343, 351, 351, 365, 387, 387, 399, 399, 435, 435, 435, 435, 456, 456, 458, 458, 465, 472, 482, 483, 558, 558, 562, 562, 570, 570, 573, 573, 581, 581, 589, 589, 634, 636, 643, 644, 752, 754, 761, 763], "ζ = 1/4*": [5, 5, 18, 18, 42, 77, 77, 85, 85, 106, 136, 139, 139, 142, 156, 165, 165, 176, 194, 194, 202, 210, 210, 236, 238, 238, 246, 246, 248, 252, 266, 266, 268, 268, 274, 281, 289, 289, 289, 289, 295, 314, 328, 328, 335, 335, 342, 343, 346, 346, 346, 351, 351, 362, 389, 389, 398, 398, 435, 435, 435, 435, 456, 456, 458, 458, 466, 470, 482, 483, 558, 558, 562, 562, 570, 570, 572, 572, 583, 583, 588, 588, 634, 635, 643, 644, 752, 753, 761, 763], "ζ = 1/2": [11, 11, 11, 11, 81, 81, 81, 81, 81, 81, 132, 132, 151, 151, 151, 151, 167, 167, 204, 204, 204, 204, 224, 224, 242, 242, 242, 242, 252, 252, 267, 267, 267, 267, 273, 273, 289, 289, 289, 289, 305, 305, 331, 331, 331, 331, 342, 342, 349, 349, 349, 349, 355, 355, 393, 393, 393, 393, 435, 435, 435, 435, 457, 457, 457, 457, 468, 468, 483, 483, 560, 560, 560, 560, 571, 571, 571, 571, 586, 586, 586, 586, 635, 635, 644, 644, 752, 752, 762, 762]}}, "density_of_states": {"bin_width_cm-1": 40, "percent_of_modes": [2, 3, 5, 7, 6, 8, 8, 7, 8, 6, 6, 9, 3, 0, 8, 3, 2, 2, 4, 0], "percent_imaginary": 1.8}, "mean_frequency_cm-1": null, "zero_point_energy_meV_per_atom": null, "vibrational_entropy_J_per_K_mol_atoms": null, "isochoric_heat_capacity_J_per_K_mol_atoms": null}, "structure": {"cell": {"a": 5.496, "c": 14.283}, "sites": [["Ca", "4d", "1/3", "2/3", 0.0305], ["Ca", "4d", "1/3", "2/3", 0.3034], ["V", "4c", 0, 0, 0.1477], ["O", "6f", 0.2563, 0, 0.25], ["O", "12g", 0.0434, 0.3079, 0.9093]], "relaxed_in": "r²SCAN", "starting_structure": "a guess, made by putting other elements into a known structure and scaling its cell"}, "ground_state": {"method": "r²SCAN", "program": "our DFT code", "energy_above_hull_meV_per_atom": 125, "magnetic_order": "none"}, "notes_on_the_results": {"notes": ["There are imaginary modes at 1 of the 4 wavevectors that were calculated. The lowest calculated mode is 33i cm⁻¹ at M. It has 67% of its kinetic energy on O, 18% on V and 16% on Ca. O moves furthest. So the crystal would distort at 0 K, unless zero-point motion prevents it. Heat can make such a structure stable, which harmonic phonons can't show. The interpolation between the waves goes down to 52i cm⁻¹, which may be its own error.", "The sums over the modes don't count as values, since they need every mode to be real. With every imaginary mode, which is 1.8% of all, taken as a real one of the same size, the sums over the zone give a mean frequency of 350 cm⁻¹, a zero-point energy of 65.1 meV per atom, and at 298 K an entropy of 20.5 and a heat capacity of 19.2 J/(K·mol of atoms). The lowest gap in the spectrum runs from 381 to 387 cm⁻¹.", "The dispersion's lines are in the reciprocal axes of the conventional cell, and run from Γ up to the wave that doubles the primitive cell. A point with * is interpolated, which is least sure for the lowest branches, and can make a real mode imaginary. At ζ = 0 the longitudinal modes have their shift for that direction. A mode with * that lies below the lowest calculated one may be the interpolation's own error. Here the interpolation may well make the lowest modes too soft."]}, "run_times": {"this_property": ["Our DFT code, r²SCAN single point (30 atoms, 72 k-points): 23 s on 4 vCPUs (AMD EPYC).", "Our DFT code, r²SCAN single point, 70 runs: from 13 s (30 atoms, 72 k-points) to 1.8 min (60 atoms, 36 k-points) on 16 vCPUs, summing to 53 min.", "Our DFT code, r²SCAN DFPT permittivity and Born charges with their ground state (30 atoms, 50 k-points, further k-points of its own for the field's response): 15 s on 16 vCPUs (AMD EPYC).", "phonopy, phonon spectrum and thermal properties from given force constants (30 atoms): 9 s on 4 vCPUs (AMD EPYC).", "phonopy, phonon density of states from given force constants (30 atoms): 5 s on 4 vCPUs (AMD EPYC).", "phonopy, phonon dispersion from given force constants (30 atoms): 2 s on 4 vCPUs (AMD EPYC).", "Together these used 14 vCPU-hours."]}}